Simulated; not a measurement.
{"series": "Ordered monolayers: R = undec-10-enyl; bare GaN(10-10); 4.06 molecules per nm²", "what_changes": "the head", "about": "These values are gathered from the members' own records, and the series may have further members that aren't given here. A pair of members is compared in the methods that have both. The methods disagree on it if two put it in opposite orders, each by more than any stated margin, and it's otherwise too close to tell if one is within that margin. Signs are counted likewise. A percentage is null where the mean size is within the margin. Agreement between methods doesn't show that they're right.", "quantities": [{"quantity": "the energy of the equation, per molecule, in eV", "methods_and_checks": ["Plane-wave PAW DFT in VASP 6.6.1, at 0 K with no vibrations. rev-vdW-DF2 relaxed the structures, and r²SCAN+rVV10, optB88-vdW and BEEF-vdW are single points on those. These calculations missed our marks against measured monolayers, as their changes of work function are off by 69 to 87%, mostly too negative, and their energies are unchecked. A second, harder search of 55 random layers found a packing over 0.1 eV lower for 3 of them, by up to 0.3 eV (16%). It moved their changes of work function, which depend strongly on the packing, by about 0.14 eV (12%) on average, and by up to 1.6 eV."], "members": [{"member": "R–COOH → RCOO* + H*", "rev-vdW-DF2": -3.84, "r²SCAN+rVV10": -4.11, "optB88-vdW": -4.33, "BEEF-vdW": -3.55}, {"member": "R–PO(OH)₂ → RPO₃H* + H*", "note": "Protons moved as it relaxed. In each cell the molecules have given 3 to the face, where by the equation they give 2. The values are of the relaxed structure.", "rev-vdW-DF2": -5.06, "r²SCAN+rVV10": -5.42, "optB88-vdW": -5.6, "BEEF-vdW": -4.61}, {"member": "R–SH → RS* + H*", "rev-vdW-DF2": -3.5, "r²SCAN+rVV10": -3.73, "optB88-vdW": -3.93, "BEEF-vdW": -3.08}], "agreement": {"margin": 0.1, "all methods": {"on_each_member's_sign": {"agree": 3, "disagree": 0}, "on_each_pair's_order": {"agree": 3, "disagree": 0}}, "r²SCAN+rVV10 against rev-vdW-DF2": {"on_each_member's_sign": {"agree": 3, "disagree": 0}, "on_each_pair's_order": {"agree": 3, "disagree": 0}, "mean_difference": -0.287, "mean_absolute_difference_as_percent_of_the_mean_size": 6.9, "mean_absolute_difference_in_changes_between_members_as_percent_of_their_mean_size": 8.3}, "optB88-vdW against rev-vdW-DF2": {"on_each_member's_sign": {"agree": 3, "disagree": 0}, "on_each_pair's_order": {"agree": 3, "disagree": 0}, "mean_difference": -0.487, "mean_absolute_difference_as_percent_of_the_mean_size": 11.8, "mean_absolute_difference_in_changes_between_members_as_percent_of_their_mean_size": 7.1}, "BEEF-vdW against rev-vdW-DF2": {"on_each_member's_sign": {"agree": 3, "disagree": 0}, "on_each_pair's_order": {"agree": 3, "disagree": 0}, "mean_difference": 0.387, "mean_absolute_difference_as_percent_of_the_mean_size": 9.4, "mean_absolute_difference_in_changes_between_members_as_percent_of_their_mean_size": 10.3}}}, {"quantity": "the change of work function, in eV", "methods_and_checks": ["Plane-wave PAW DFT in VASP 6.6.1, at 0 K with no vibrations. rev-vdW-DF2 relaxed the structures, and r²SCAN+rVV10, optB88-vdW and BEEF-vdW are single points on those. These calculations missed our marks against measured monolayers, as their changes of work function are off by 69 to 87%, mostly too negative, and their energies are unchecked. A second, harder search of 55 random layers found a packing over 0.1 eV lower for 3 of them, by up to 0.3 eV (16%). It moved their changes of work function, which depend strongly on the packing, by about 0.14 eV (12%) on average, and by up to 1.6 eV."], "members": [{"member": "R–COOH → RCOO* + H*", "rev-vdW-DF2": -0.72, "r²SCAN+rVV10": -0.66, "optB88-vdW": -0.7, "BEEF-vdW": -0.59}, {"member": "R–PO(OH)₂ → RPO₃H* + H*", "note": "Protons moved as it relaxed. In each cell the molecules have given 3 to the face, where by the equation they give 2. The values are of the relaxed structure.", "rev-vdW-DF2": 0.74, "r²SCAN+rVV10": 0.87, "optB88-vdW": 0.76, "BEEF-vdW": 0.92}, {"member": "R–SH → RS* + H*", "rev-vdW-DF2": -0.64, "r²SCAN+rVV10": -0.57, "optB88-vdW": -0.63, "BEEF-vdW": -0.52}], "agreement": {"margin": 0.3, "all methods": {"on_each_member's_sign": {"agree": 3, "disagree": 0}, "on_each_pair's_order": {"agree": 2, "disagree": 0, "too_close_to_tell": 1}}, "r²SCAN+rVV10 against rev-vdW-DF2": {"on_each_member's_sign": {"agree": 3, "disagree": 0}, "on_each_pair's_order": {"agree": 2, "disagree": 0, "too_close_to_tell": 1}, "mean_difference": 0.0867, "mean_absolute_difference_as_percent_of_the_mean_size": 12.4, "mean_absolute_difference_in_changes_between_members_as_percent_of_their_mean_size": 4.8}, "optB88-vdW against rev-vdW-DF2": {"on_each_member's_sign": {"agree": 3, "disagree": 0}, "on_each_pair's_order": {"agree": 2, "disagree": 0, "too_close_to_tell": 1}, "mean_difference": 0.0167, "mean_absolute_difference_as_percent_of_the_mean_size": 2.4, "mean_absolute_difference_in_changes_between_members_as_percent_of_their_mean_size": 0.7}, "BEEF-vdW against rev-vdW-DF2": {"on_each_member's_sign": {"agree": 3, "disagree": 0}, "on_each_pair's_order": {"agree": 2, "disagree": 0, "too_close_to_tell": 1}, "mean_difference": 0.143, "mean_absolute_difference_as_percent_of_the_mean_size": 20.5, "mean_absolute_difference_in_changes_between_members_as_percent_of_their_mean_size": 4.1}}}]}